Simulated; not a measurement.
{"material": "R-3m MgCN₂(01-12) on P4₂/mnm FeF₂(110)", "family": "junctions of semiconductors and insulators", "design": {"substrate": "FeF2", "film": "MgCN2", "fit": 1}, "method": "One abrupt interface between two stoichiometric slabs in vacuum, at 0 K, with the film strained to the substrate. Indices are on the axes of each space group's standard setting. Each crystal was relaxed beforehand in r²SCAN+rVV10 in VASP. The learned potential PET-MAD ranked its faces and endings, and with D3 chose the arrangement, and but for magnetic metals and some other magnets set the film's thinning and inner displacements and each slab's far face, which DFT holds as they are. r²SCAN+rVV10 in our DFT code (PAW, 480 eV, dipole correction) relaxed up to 6 Å on each side of the interface, and the same atoms of each slab alone, for up to three pairs of endings. The values are those of the pair with the highest work of separation less the cost of its two cuts, which is the potential's less what the bare slabs gain in DFT. Band edges are those of the unstrained bulk crystals in HSE06, plus any spin–orbit shift from r²SCAN in VASP, lined up by the atoms' potentials in each slab's middle, and followed to the interface along any field there.", "check_against_measurements": {"summary": "The valence offsets were compared with published measurements on 103 pairs, whatever face was measured, and the conduction offsets on 40, many of them derived from measured gaps. They were 0.91 and 0.93 eV off (root mean square). Half of the valence offsets were within 0.38 eV, but 19 missed by over 1 eV, and the worst by 3.9 eV. Sorted afterwards, those with a face that is said to be made neutral by a partly filled plane, or with a warning of a field, did no better than predicting no change, and those with a gap of over 6 eV were about 1.2 eV off. The work and the dipole are unchecked. About a fifth of the library was added after this comparison: most of its magnets, ordered alloys and semimetals, every crystal of over 24 atoms, and those with Pr, Nd or a noble gas.", "properties": {"valence offset": {"bar": "missed, with a mean error in a change of 0.92 eV, against a bar of 0.35 and 1.76 for predicting no change", "least_change_taken_as_resolved": "0.95 eV"}, "conduction offset": {"bar": "missed, with a mean error in a change of 0.70 eV, against a bar of 0.35 and 1.42 for predicting no change", "least_change_taken_as_resolved": "0.95 eV"}}}, "known_limit": "Our DFT code often warns that a k-mesh, which is shifted off Γ, lacks the crystal's symmetry. For 107 bulk crystals with that warning, the HSE06 gaps were within 0.1 eV of VASP's. Its effect on the slabs is untested.", "warnings": ["HSE06 can miss a magnet's gap by over 1 eV. It makes those of iron(III)'s and chromium(III)'s oxides too wide, and those of manganese(II)'s compounds too narrow.", "Nothing tests how far the two crystals would react in time, or whether this interface could be grown. Other faces, endings or oxygen contents can give very different values."], "caution": "Some of these results are doubtful; see the notes after them.", "substrate": {"formula": "FeF2", "space_group": "P4_2/mnm", "lattice_lengths_A": [4.618, 4.618, 3.331], "face": "(110)", "cells_in_the_ending": 1, "outer_planes_before_relaxing": "F, Fe₂F₂ at 1.3 Å, F at 2.6 Å", "on_the_relaxed_bare_face": "each element's outermost atom lies at a depth of 0.0 Å for F and 1.1 Å for Fe", "space_group_note": "The group is that without the spins. The cell was relaxed in a magnetic order of lower symmetry.", "hse06_gap_eV": 3.71, "r2scan_rvv10_gap_without_spin_orbit_coupling_eV": 1.29, "spin_orbit_coupling_included": false, "bare_ionisation_energy_eV": 6.27, "bare_electron_affinity_eV": 2.56}, "film": {"formula": "MgCN2", "space_group": "R-3m", "lattice_lengths_A": [3.243, 3.243, 14.116], "face": "(01-12)", "cells_in_the_ending": 1, "outer_planes_before_relaxing": "N, MgC at 0.5 Å, N at 0.9 Å, N at 2.6 Å", "on_the_relaxed_bare_face": "each element's outermost atom lies at a depth of 0.0 Å for N, 0.4 Å for C and 0.5 Å for Mg", "note": "The lattice lengths are the unstrained crystal's, and the bare levels the strained film's.", "hse06_gap_eV": 5.03, "r2scan_rvv10_gap_without_spin_orbit_coupling_eV": 4.21, "spin_orbit_coupling_included": false, "bare_ionisation_energy_eV": 6.18, "bare_electron_affinity_eV": 1.16}, "fit": "4 cells of MgCN₂(01-12) on 3 of FeF₂(110), with [2-1-10] along [1-10], in 65.3 Å² and 238 atoms; the film is strained by +0.7% and −1.4% in the plane and +1.1% along its normal", "values": {"valence_offset_eV": -0.94, "conduction_offset_eV": 0.38, "work_of_separation_J_per_m2": 0.86, "shortest_distance_across_A": 1.91, "interface_dipole_eV": -1.02, "alignment": "straddling (type I), with the lower conduction edge in FeF₂ and the higher valence edge in FeF₂"}, "standard_errors": {}, "definitions": {"valence_offset_eV": "The film's valence edge less the substrate's.", "conduction_offset_eV": "The film's conduction edge less the substrate's.", "work_of_separation_J_per_m2": "The energy to part the interface into two relaxed slabs, with the film still strained.", "shortest_distance_across_A": "The shortest distance between an atom of the substrate and one of the film.", "interface_dipole_eV": "How far joining raises the film's levels against the substrate's, from where a common vacuum level puts them."}, "search": ["the learned potential PET-MAD, with D3's dispersion, relaxed 32 placings, and has a work of separation of 0.84 J/m² for this one", "FeF₂ ends, before relaxing and in one cell of its face, in F, Fe₂F₂ at 1.3 Å, F at 2.6 Å", "MgCN₂ ends, before relaxing and in one cell of its face, in N, MgC at 0.5 Å, N at 0.9 Å, N at 2.6 Å", "the potential has no spin, and was given Zn in place of Fe"], "other_endings": [], "bonding": "shortest distance across 1.91 Å (Mg–F, the film's atom first); contacts within 1.17 times their covalent radii and 0.7 Å of both atoms' shortest: Mg–F 6.1 per nm² at 1.91–2.04 Å, N–Fe 3.1 per nm² at 2.07–2.09 Å", "magnetism": ["bulk FeF₂ is antiferromagnetic, with 3.7 µB on Fe, which came lowest from 7 collinear starts in VASP's r²SCAN before it was relaxed; longer and non-collinear orders weren't tried, and the real crystal's may differ", "in our DFT code's spheres, which differ from VASP's, its magnetic atoms nearest the interface have 3.3 to 3.4 µB on Fe, against 3.3 to 3.4 µB on Fe at the bare face; inside the slab they have 3.4 µB on Fe", "FeF₂'s cells are counted as magnetic ones, and its slab's moments needn't cancel", "with spins started as in the bulk, the joined cell has −0.1 µB, and its parts −0.3"], "moments_of_the_structures_atoms_bohr_magnetons": [-0.11, 3.32, -3.4, 0.03, 0.03, 0.01, 0.02, 3.37, -3.38, 0.0, 0.0, -0.01, -0.01, 3.38, -3.38, 0.01, 0.01, -0.0, -0.0, 3.38, -3.38, 0.0, 0.0, -0.01, -0.0, 3.38, -3.38, 0.0, 0.0, -0.0, -0.0, 3.39, -3.4, 0.01, 0.01, -0.0, -0.01, 3.34, -3.34, 0.03, 0.04, -0.06, -0.11, 3.32, -3.4, 0.03, 0.03, 0.01, 0.02, 3.37, -3.38, 0.0, 0.0, -0.01, -0.01, 3.38, -3.38, 0.01, 0.01, -0.0, -0.0, 3.38, -3.38, 0.0, 0.0, -0.01, -0.0, 3.38, -3.38, 0.0, 0.0, -0.0, -0.0, 3.38, -3.4, 0.01, 0.01, -0.02, -0.01, 3.33, -3.29, 0.04, -0.03, -0.04, -0.11, 3.32, -3.4, 0.03, 0.03, 0.01, 0.02, 3.37, -3.38, 0.0, 0.0, -0.01, -0.01, 3.38, -3.38, 0.01, 0.01, -0.0, -0.0, 3.38, -3.38, 0.0, 0.0, -0.0, -0.0, 3.38, -3.38, 0.0, 0.0, -0.01, -0.0, 3.41, -3.39, 0.01, 0.01, -0.01, -0.01, 3.41, -3.36, 0.02, 0.04, 0.01, -0.0, -0.0, 0.0, 0.0, -0.0, 0.0, -0.0, -0.0, 0.0, 0.0, -0.0, -0.0, -0.0, 0.0, -0.0, -0.0, 0.0, 0.0, -0.0, 0.0, 0.0, 0.0, -0.0, 0.0, 0.0, 0.0, 0.0, -0.0, -0.0, 0.0, -0.0, 0.0, -0.0, 0.0, -0.0, -0.0, -0.0, 0.0, -0.0, 0.0, -0.0, 0.0, -0.0, 0.0, -0.0, -0.0, 0.0, 0.0, -0.0, -0.0, 0.0, -0.0, -0.01, -0.0, -0.0, -0.02, 0.0, -0.0, -0.0, -0.0, 0.0, 0.0, 0.0, 0.0, 0.0, -0.0, 0.0, -0.0, -0.0, 0.0, 0.0, -0.0, 0.0, -0.0, 0.0, -0.0, 0.0, 0.0, -0.0, 0.0, 0.01, -0.0, 0.01, 0.01, -0.0, 0.0, 0.0, -0.0, 0.0, -0.0, 0.0, -0.0, -0.0, -0.0, 0.0, -0.0, -0.0, -0.0, -0.0, 0.0, -0.0, 0.0, 0.0, -0.0, -0.0, 0.0, 0.0, -0.0, 0.0, 0.0, 0.0, 0.01], "structure": {"cell_A": [[0.0, 6.531, 0.0], [-9.992, 0.0, 0.0], [0.0, 0.0, 53.76]], "symbols": "F Fe Fe F F F F Fe Fe F F F F Fe Fe F F F F Fe Fe F F F F Fe Fe F F F F Fe Fe F F F F Fe Fe F F F F Fe Fe F F F F Fe Fe F F F F Fe Fe F F F F Fe Fe F F F F Fe Fe F F F F Fe Fe F F F F Fe Fe F F F F Fe Fe F F F F Fe Fe F F F F Fe Fe F F F F Fe Fe F F F F Fe Fe F F F F Fe Fe F F F F Fe Fe F F F N Mg C N N Mg C N N Mg C N N Mg C N N Mg C N N Mg C N N Mg C N N Mg C N N Mg C N N Mg C N N Mg C N N Mg C N N Mg C N N Mg C N N Mg C N N Mg C N N Mg C N N Mg C N N Mg C N N Mg C N N Mg C N N Mg C N N Mg C N N Mg C N N Mg C N N Mg C N N Mg C N N Mg C N", "substrate_atoms": 126, "positions_from_the_learned_potential_A": [[-6.64, 3.26, 6.97], [-6.65, 0.0, 8.28], [-4.98, 3.27, 8.02], [-4.99, 5.33, 8.07], [-4.99, 1.2, 8.08], [-6.66, 3.27, 9.46], [-6.66, 6.53, 10.21], [-6.66, 3.27, 11.41], [-4.99, 6.53, 11.49], [-5.0, 1.97, 11.45], [-5.0, 4.56, 11.45], [-6.66, 0.0, 12.72], [-6.66, 3.27, 13.39], [-6.66, 0.0, 14.69], [-5.0, 3.27, 14.69], [-5.0, 5.23, 14.69], [-5.0, 1.3, 14.69], [-6.66, 3.27, 15.99], [-6.66, 0.0, 16.66], [-6.66, 3.27, 17.95], [-5.0, 0.0, 17.95], [-5.0, 1.97, 17.95], [-5.0, 4.56, 17.95], [-6.66, 0.0, 19.25], [-6.66, 3.27, 19.92], [-6.66, 0.0, 21.22], [-5.0, 3.27, 21.22], [-5.0, 5.23, 21.22], [-5.0, 1.3, 21.22], [-6.66, 3.27, 22.52], [-6.66, 0.0, 23.19], [-6.69, 3.25, 24.48], [-4.97, 0.01, 24.48], [-5.04, 2.01, 24.38], [-4.97, 4.54, 24.69], [-6.71, 0.34, 25.6], [-6.67, 3.41, 26.53], [-6.66, 0.44, 27.57], [-4.88, 3.88, 27.3], [-5.02, 5.95, 27.15], [-5.55, 1.73, 28.54], [-5.71, 4.5, 28.9], [-3.31, 3.26, 6.97], [-3.32, 0.0, 8.28], [-1.65, 3.27, 8.02], [-1.66, 5.33, 8.07], [-1.66, 1.2, 8.08], [-3.33, 3.27, 9.46], [-3.33, 6.53, 10.21], [-3.33, 3.27, 11.41], [-1.66, 6.53, 11.49], [-1.67, 1.97, 11.45], [-1.67, 4.56, 11.45], [-3.33, 0.0, 12.72], [-3.33, 3.27, 13.39], [-3.33, 0.0, 14.69], [-1.67, 3.27, 14.69], [-1.67, 5.23, 14.69], [-1.67, 1.3, 14.69], [-3.33, 3.27, 15.99], [-3.33, 0.0, 16.66], [-3.33, 3.27, 17.95], [-1.67, 0.0, 17.95], [-1.67, 1.97, 17.95], [-1.67, 4.56, 17.95], [-3.33, 0.0, 19.25], [-3.33, 3.27, 19.92], [-3.33, 0.0, 21.22], [-1.67, 3.27, 21.22], [-1.67, 5.23, 21.22], [-1.67, 1.3, 21.22], [-3.33, 3.27, 22.52], [-3.33, 0.0, 23.19], [-3.34, 3.19, 24.45], [-1.65, 0.01, 24.46], [-1.61, 2.03, 24.54], [-1.71, 4.53, 24.59], [-3.26, 0.04, 25.66], [-3.56, 2.77, 26.43], [-3.25, 0.03, 27.78], [-1.64, 3.11, 27.53], [-1.7, 1.1, 27.28], [-0.45, 2.27, 28.84], [-2.82, 4.61, 27.74], [-9.98, 3.26, 6.97], [-9.98, 0.0, 8.28], [-8.31, 3.27, 8.02], [-8.32, 5.33, 8.07], [-8.32, 1.2, 8.08], [-0.0, 3.27, 9.46], [-9.99, 6.53, 10.21], [-0.0, 3.27, 11.41], [-8.32, 6.53, 11.49], [-8.33, 1.97, 11.45], [-8.33, 4.56, 11.45], [0.0, 0.0, 12.72], [0.0, 3.27, 13.39], [0.0, 0.0, 14.69], [-8.33, 3.27, 14.69], [-8.33, 5.23, 14.69], [-8.33, 1.3, 14.69], [0.0, 3.27, 15.99], [0.0, 0.0, 16.66], [0.0, 3.27, 17.95], [-8.33, 0.0, 17.95], [-8.33, 1.97, 17.95], [-8.33, 4.56, 17.95], [0.0, 0.0, 19.25], [0.0, 3.27, 19.92], [0.0, 0.0, 21.22], [-8.33, 3.27, 21.22], [-8.33, 5.23, 21.22], [-8.33, 1.3, 21.22], [0.0, 3.27, 22.52], [0.0, 0.0, 23.19], [-9.98, 3.37, 24.49], [-8.33, 0.06, 24.39], [-8.39, 2.07, 24.5], [-8.3, 4.59, 24.51], [-9.94, 6.5, 25.71], [-9.95, 3.51, 26.56], [-9.79, 0.32, 27.66], [-8.31, 3.61, 27.89], [-8.06, 5.56, 27.59], [-8.29, 1.61, 27.55], [-0.5, 5.39, 28.69], [-2.15, 3.59, 46.79], [-0.88, 5.23, 46.31], [-3.3, 3.59, 46.42], [-4.47, 3.59, 46.01], [-1.16, 5.23, 44.19], [-9.78, 3.59, 43.78], [-2.29, 1.96, 43.73], [-3.42, 1.95, 43.27], [-0.24, 3.64, 41.63], [-3.83, 1.91, 41.12], [-1.34, 3.54, 41.12], [-2.44, 3.44, 40.61], [-4.21, 5.28, 38.99], [-2.81, 3.54, 38.48], [-0.31, 5.18, 38.48], [-1.42, 1.81, 37.97], [-3.18, 3.64, 36.35], [-1.79, 1.91, 35.84], [-4.29, 3.54, 35.84], [-0.39, 3.44, 35.33], [-2.24, 5.18, 33.73], [-0.85, 3.55, 33.21], [-3.34, 1.82, 33.21], [-4.44, 1.75, 32.69], [-1.23, 3.62, 31.12], [-4.9, 1.76, 30.46], [-2.36, 3.47, 30.66], [-3.48, 3.31, 30.22], [-7.15, 3.59, 46.79], [-5.87, 5.23, 46.31], [-8.3, 3.59, 46.42], [-9.46, 3.59, 46.01], [-6.16, 5.23, 44.19], [-4.78, 3.59, 43.78], [-7.28, 1.96, 43.73], [-8.41, 1.95, 43.27], [-5.23, 3.64, 41.63], [-8.83, 1.91, 41.12], [-6.33, 3.54, 41.12], [-7.44, 3.44, 40.61], [-9.2, 5.28, 38.99], [-7.81, 3.54, 38.48], [-5.31, 5.18, 38.48], [-6.41, 1.81, 37.97], [-8.18, 3.64, 36.35], [-6.78, 1.91, 35.84], [-9.28, 3.54, 35.84], [-5.39, 3.44, 35.33], [-7.22, 5.1, 33.71], [-5.83, 3.43, 33.21], [-8.34, 1.87, 33.24], [-9.46, 1.92, 32.74], [-6.34, 3.31, 31.17], [-9.85, 1.99, 30.64], [-7.36, 3.48, 30.55], [-8.42, 3.63, 29.93], [-2.15, 0.32, 46.79], [-0.88, 1.96, 46.31], [-3.3, 0.33, 46.42], [-4.47, 0.33, 46.01], [-1.16, 1.96, 44.19], [-9.78, 0.33, 43.78], [-2.29, 5.22, 43.73], [-3.42, 5.22, 43.27], [-0.24, 0.38, 41.63], [-3.83, 5.17, 41.12], [-1.34, 0.28, 41.12], [-2.44, 0.18, 40.61], [-4.21, 2.01, 38.99], [-2.81, 0.28, 38.48], [-0.31, 1.91, 38.48], [-1.42, 5.07, 37.97], [-3.18, 0.38, 36.35], [-1.79, 5.17, 35.84], [-4.29, 0.28, 35.84], [-0.39, 0.18, 35.33], [-2.23, 1.9, 33.72], [-0.86, 0.27, 33.19], [-3.34, 5.12, 33.21], [-4.44, 5.06, 32.68], [-1.37, 0.34, 31.07], [-4.85, 4.98, 30.56], [-2.4, 0.23, 30.44], [-3.46, 0.13, 29.81], [-7.15, 0.32, 46.79], [-5.87, 1.96, 46.31], [-8.3, 0.33, 46.42], [-9.46, 0.33, 46.01], [-6.16, 1.96, 44.19], [-4.78, 0.33, 43.78], [-7.28, 5.22, 43.73], [-8.41, 5.22, 43.27], [-5.23, 0.38, 41.63], [-8.83, 5.17, 41.12], [-6.33, 0.28, 41.12], [-7.44, 0.18, 40.61], [-9.2, 2.01, 38.99], [-7.81, 0.28, 38.48], [-5.31, 1.91, 38.48], [-6.41, 5.07, 37.97], [-8.18, 0.38, 36.35], [-6.78, 5.17, 35.84], [-9.28, 0.28, 35.84], [-5.39, 0.18, 35.33], [-7.22, 1.82, 33.73], [-5.83, 0.18, 33.16], [-8.33, 5.14, 33.21], [-9.45, 5.19, 32.72], [-6.21, 0.1, 30.99], [-9.87, 5.21, 30.55], [-7.38, 0.23, 30.61], [-8.53, 0.36, 30.24]], "relaxed_positions_A": [[-6.64, 3.26, 6.97], [-6.65, 0.0, 8.28], [-4.98, 3.27, 8.02], [-4.99, 5.33, 8.07], [-4.99, 1.2, 8.08], [-6.66, 3.27, 9.46], [-6.66, 6.53, 10.21], [-6.66, 3.27, 11.41], [-4.99, 6.53, 11.49], [-5.0, 1.97, 11.45], [-5.0, 4.56, 11.45], [-6.66, 0.0, 12.72], [-6.66, 3.27, 13.39], [-6.66, 0.0, 14.69], [-5.0, 3.27, 14.69], [-5.0, 5.23, 14.69], [-5.0, 1.3, 14.69], [-6.66, 3.27, 15.99], [-6.66, 0.0, 16.66], [-6.66, 3.27, 17.95], [-5.0, 0.0, 17.95], [-5.0, 1.97, 17.95], [-5.0, 4.56, 17.95], [-6.66, 0.0, 19.25], [-6.66, 3.27, 19.92], [-6.66, 0.0, 21.22], [-5.0, 3.27, 21.22], [-5.0, 5.23, 21.22], [-5.0, 1.3, 21.22], [-6.66, 3.27, 22.52], [-6.66, 0.0, 23.19], [-6.68, 3.28, 24.49], [-4.98, 0.01, 24.47], [-5.05, 1.98, 24.29], [-4.97, 4.55, 24.61], [-6.69, 0.34, 25.64], [-6.7, 3.43, 26.5], [-6.59, 0.5, 27.59], [-4.88, 3.79, 27.47], [-5.03, 5.84, 27.18], [-5.47, 1.81, 28.57], [-5.85, 4.52, 28.96], [-3.31, 3.26, 6.97], [-3.32, 0.0, 8.28], [-1.65, 3.27, 8.02], [-1.66, 5.33, 8.07], [-1.66, 1.2, 8.08], [-3.33, 3.27, 9.46], [-3.33, 6.53, 10.21], [-3.33, 3.27, 11.41], [-1.66, 6.53, 11.49], [-1.67, 1.97, 11.45], [-1.67, 4.56, 11.45], [-3.33, 0.0, 12.72], [-3.33, 3.27, 13.39], [-3.33, 0.0, 14.69], [-1.67, 3.27, 14.69], [-1.67, 5.23, 14.69], [-1.67, 1.3, 14.69], [-3.33, 3.27, 15.99], [-3.33, 0.0, 16.66], [-3.33, 3.27, 17.95], [-1.67, 0.0, 17.95], [-1.67, 1.97, 17.95], [-1.67, 4.56, 17.95], [-3.33, 0.0, 19.25], [-3.33, 3.27, 19.92], [-3.33, 0.0, 21.22], [-1.67, 3.27, 21.22], [-1.67, 5.23, 21.22], [-1.67, 1.3, 21.22], [-3.33, 3.27, 22.52], [-3.33, 0.0, 23.19], [-3.34, 3.18, 24.47], [-1.65, 0.01, 24.5], [-1.61, 1.99, 24.47], [-1.73, 4.55, 24.57], [-3.28, 0.1, 25.7], [-3.65, 2.72, 26.4], [-3.27, 0.15, 27.74], [-1.56, 3.28, 27.76], [-1.7, 1.25, 27.33], [-0.29, 2.23, 28.86], [-2.85, 4.67, 27.65], [-9.98, 3.26, 6.97], [-9.98, 0.0, 8.28], [-8.31, 3.27, 8.02], [-8.32, 5.33, 8.07], [-8.32, 1.2, 8.08], [-0.0, 3.27, 9.46], [-9.99, 6.53, 10.21], [-0.0, 3.27, 11.41], [-8.32, 6.53, 11.49], [-8.33, 1.97, 11.45], [-8.33, 4.56, 11.45], [0.0, 0.0, 12.72], [0.0, 3.27, 13.39], [0.0, 0.0, 14.69], [-8.33, 3.27, 14.69], [-8.33, 5.23, 14.69], [-8.33, 1.3, 14.69], [0.0, 3.27, 15.99], [0.0, 0.0, 16.66], [0.0, 3.27, 17.95], [-8.33, 0.0, 17.95], [-8.33, 1.97, 17.95], [-8.33, 4.56, 17.95], [0.0, 0.0, 19.25], [0.0, 3.27, 19.92], [0.0, 0.0, 21.22], [-8.33, 3.27, 21.22], [-8.33, 5.23, 21.22], [-8.33, 1.3, 21.22], [0.0, 3.27, 22.52], [0.0, 0.0, 23.19], [-9.99, 3.34, 24.51], [-8.34, 0.05, 24.46], [-8.37, 2.04, 24.45], [-8.31, 4.61, 24.48], [-9.98, 6.5, 25.81], [-9.92, 3.48, 26.51], [-9.75, 0.35, 27.78], [-8.25, 3.65, 27.99], [-8.05, 5.59, 27.6], [-8.23, 1.67, 27.59], [-0.51, 5.17, 28.69], [-2.16, 3.58, 46.83], [-0.89, 5.21, 46.34], [-3.31, 3.58, 46.45], [-4.48, 3.58, 46.04], [-1.17, 5.22, 44.23], [-9.79, 3.58, 43.82], [-2.3, 1.94, 43.76], [-3.43, 1.94, 43.3], [-0.25, 3.63, 41.67], [-3.85, 1.89, 41.15], [-1.35, 3.53, 41.15], [-2.45, 3.43, 40.64], [-4.22, 5.26, 39.03], [-2.82, 3.53, 38.51], [-0.33, 5.16, 38.51], [-1.43, 1.8, 38.0], [-3.2, 3.63, 36.39], [-1.8, 1.89, 35.87], [-4.3, 3.53, 35.88], [-0.4, 3.43, 35.36], [-2.24, 5.17, 33.74], [-0.86, 3.53, 33.24], [-3.34, 1.81, 33.22], [-4.44, 1.73, 32.7], [-1.25, 3.58, 31.14], [-4.88, 1.76, 30.52], [-2.38, 3.46, 30.65], [-3.49, 3.35, 30.16], [-7.16, 3.58, 46.83], [-5.88, 5.21, 46.34], [-8.31, 3.58, 46.45], [-9.47, 3.58, 46.04], [-6.17, 5.22, 44.23], [-4.79, 3.58, 43.82], [-7.29, 1.94, 43.76], [-8.42, 1.94, 43.3], [-5.24, 3.63, 41.67], [-8.84, 1.89, 41.15], [-6.35, 3.53, 41.15], [-7.45, 3.43, 40.64], [-9.22, 5.26, 39.03], [-7.82, 3.53, 38.51], [-5.32, 5.16, 38.51], [-6.42, 1.8, 38.0], [-8.19, 3.63, 36.39], [-6.79, 1.89, 35.87], [-9.29, 3.53, 35.88], [-5.4, 3.43, 35.36], [-7.22, 5.09, 33.72], [-5.82, 3.42, 33.25], [-8.33, 1.85, 33.26], [-9.45, 1.9, 32.77], [-6.3, 3.29, 31.22], [-9.84, 1.97, 30.7], [-7.36, 3.46, 30.65], [-8.42, 3.63, 30.06], [-2.16, 0.31, 46.83], [-0.89, 1.95, 46.34], [-3.31, 0.31, 46.45], [-4.48, 0.31, 46.04], [-1.17, 1.95, 44.23], [-9.79, 0.31, 43.82], [-2.3, 5.21, 43.76], [-3.43, 5.2, 43.3], [-0.25, 0.36, 41.67], [-3.85, 5.16, 41.15], [-1.35, 0.26, 41.15], [-2.45, 0.16, 40.64], [-4.22, 2.0, 39.03], [-2.82, 0.26, 38.51], [-0.33, 1.9, 38.51], [-1.43, 5.06, 38.0], [-3.2, 0.36, 36.39], [-1.8, 5.16, 35.87], [-4.3, 0.26, 35.88], [-0.4, 0.16, 35.36], [-2.23, 1.89, 33.74], [-0.86, 0.26, 33.23], [-3.34, 5.11, 33.22], [-4.45, 5.06, 32.69], [-1.36, 0.31, 31.07], [-4.89, 4.98, 30.58], [-2.4, 0.21, 30.45], [-3.47, 0.12, 29.82], [-7.16, 0.31, 46.83], [-5.88, 1.95, 46.34], [-8.31, 0.31, 46.45], [-9.47, 0.31, 46.04], [-6.17, 1.95, 44.23], [-4.79, 0.31, 43.82], [-7.29, 5.21, 43.76], [-8.42, 5.2, 43.3], [-5.24, 0.36, 41.67], [-8.84, 5.16, 41.15], [-6.35, 0.26, 41.15], [-7.45, 0.16, 40.64], [-9.22, 2.0, 39.03], [-7.82, 0.26, 38.51], [-5.32, 1.9, 38.51], [-6.42, 5.06, 38.0], [-8.19, 0.36, 36.39], [-6.79, 5.16, 35.87], [-9.29, 0.26, 35.88], [-5.4, 0.16, 35.36], [-7.22, 1.8, 33.75], [-5.84, 0.17, 33.19], [-8.34, 5.14, 33.23], [-9.46, 5.18, 32.73], [-6.26, 0.12, 30.98], [-9.89, 5.18, 30.58], [-7.42, 0.22, 30.56], [-8.57, 0.32, 30.16]], "largest_force_eV_per_A": 0.056}, "notes_on_the_results": {"warnings": ["Alone, the slab of FeF₂ has states deep in its gap, as a face that isn't fully reconstructed does. Its bare levels, the dipole and the work may therefore be far from a real surface's, and so may the line-up where the crystals hardly bond.", "FeF₂'s d shells can be filled in several ways of nearly equal energy, and no lower one was sought, in the bulk or in a slab. Its gap and the work are less sure for that.", "The joined cell has rearranged, moving an atom of F in FeF₂ by 2.6 Å, and another search could end elsewhere."]}, "run_times": ["structure search with the learned potential PET-MAD and D3 (238 atoms): 1,141 s on 16 vCPUs (AMD EPYC).", "r²SCAN+rVV10 potentials and edges of a bulk crystal in our DFT code, 2 runs (4 to 6 atoms): 4 to 6 s each on 16 vCPUs (AMD EPYC).", "HSE06 band edges of a bulk crystal in our DFT code, 2 runs (4 to 6 atoms): 6 to 11 s each on 16 vCPUs (AMD EPYC).", "r²SCAN+rVV10 relaxation of a slab in our DFT code (238 atoms): 3,463 s on 60 vCPUs (Intel Xeon).", "r²SCAN+rVV10 single point of a slab in our DFT code (238 atoms): 914 s on 60 vCPUs (Intel Xeon).", "r²SCAN+rVV10 relaxation of a slab in our DFT code, 2 runs (112 to 126 atoms): 117 to 833 s each on 16 vCPUs (Intel Xeon).", "r²SCAN+rVV10 single point of a slab in our DFT code, 2 runs (112 to 126 atoms): 77 to 411 s each on 16 vCPUs (Intel Xeon)."]}